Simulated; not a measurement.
{"subject": "Diffusion of Ti along the Σ5 (210)[001] symmetric tilt boundary of Al (fcc)", "series": ["Solutes and the host's own atoms diffusing along the Σ5 (210)[001] symmetric tilt boundary of Al (fcc), in which the moving element changes", "Diffusion of Ti along grain boundaries of Al (fcc), in which the boundary changes", "Diffusion of Ti along the Σ5 (210)[001] symmetric tilt boundary of metals, in which the host changes"], "method": "Plane-wave PAW r²SCAN, at a cutoff of 360 eV, with no spin–orbit coupling, zero-point energy, tunnelling or entropy. The periodic cell has 160 sites and one defect, 8.9 Å from its images. Its size is fixed, as are the atoms at its second boundary, 14.8 Å away. The perfect crystal's cell has 108 sites, and meshes that are about as dense. The perfect crystal's lowest form was also relaxed in r²SCAN in a cell of 256 sites. That changes its lowest energy by -0.12 eV in r²SCAN, and the segregation energies count from there. PBEsol and RPBE take r²SCAN's change. The perfect crystal's barriers are still the smaller cell's. A learned potential proposed the defect's forms and the hops between them, some of several atoms at once, within about 4.5 Å of the boundary. An optimiser of ours then relaxed on r²SCAN's forces the forms that might be lowest, and the forms and saddles of the lowest routes, aiming at 0.03 eV/Å, on 4 k-points and with a Gaussian smearing of 0.25 eV. Those runs had no spin. It passed by those of the host's hops that the potential, corrected by the case's DFT results, put about 0.3 eV or more under their route's top. Hops in which atoms pass from site to site in a ring round the cell were left out. Each relaxed hop was traced from end to end, in steps that move no atom by more than about 1 Å, so a short one may have no points but its ends and its top. No frequencies were calculated. Each energy is a single point on 21 k-points, with a search for lower electronic states, extrapolated from a smearing of 0.15 eV. There the program solves a few k-points and interpolates to the rest, and the search's trials take a coarser mesh. The other methods are such single points on r²SCAN's deciding structures, on 21 k-points, scaled to their own volume of Al: PBEsol (330 eV, lengths × 1.0048) and RPBE (330 eV, lengths × 1.0177). Lengths, charges and moments are r²SCAN's. A route is a chain of hops that carries Ti on without end, at least partly along the named direction, and its migration barrier is its highest point over that defect's lowest form. A guest and its vacancy or extra atom travel together, within about half the cell's width, so routes on which they part are left out. Each activation energy counts from the lowest state in its own cell, so where the boundary binds the mover it can have a higher one than the crystal and still carry more. An activation energy adds the cost of forming that defect from the lowest state of Ti in the same cell, with the host's atoms taken from or given to the perfect crystal.", "known_errors": "In random cases without a gap, a second search, twice as hard and on another potential, changed the easiest direction's value by 0.03 eV on average (2% of the mean value), and by over 0.1 eV in 4 of 32, and the other direction's by 0.02 eV on average (1% of the mean value), and by over 0.1 eV in 3 of 32. In tests, mostly of metals' grain boundaries, a new search in a cell of about twice the area changed the easiest direction's value by 0.15 eV on average (8% of the mean value), and by over 0.1 eV in 7 of 12, and the other direction's by 0.13 eV on average (6% of the mean value), and by over 0.1 eV in 3 of 11. One ordered boundary or interface at 0 K isn't a real one, which is more disordered and has many routes. Ti in Al still feels its images in these cells. ", "lab_check": "This sort missed its lab check, of activation energies in metals. Differences between guests in one metal were off by 0.41 eV, or 148% of their measured size. Differences between metals' self-diffusion were off by 0.50 eV, or 54% of their measured size. Most guests' measurements are of the triple product, which includes segregation, and were compared with the route's top over the guest in the perfect crystal. The median of three of our higher-energy boundaries stood for a polycrystal. Each was taken in its easiest direction, though a real polycrystal needs the harder ones too.", "clean_boundary": {"method": "r²SCAN", "crystal": "fcc", "sigma": 5, "disorientation_deg": 36.87, "energy_J_m2": 0.65, "excess_volume_A": 0.49, "work_of_separation_J_m2": 1.67, "roomiest_hole_radius_A": 2.34, "roomiest_hole_radius_in_the_bulk_A": 2.0, "repeat_in_coincidence_cells": 1, "found_by": "A search of 1,592 trials on interatomic potentials, ranked by the learned PET-MAD, varied the grains' slide, the boundary's number of atoms and its repeat, at the crystal's composition. r²SCAN relaxed the lowest candidates, and this is the lowest of those that ended soundly, or the simplest that ties with it."}, "doubts": ["Some of these results are doubtful; see the notes after them."], "in_the_perfect_crystal": [{"defect": "Ti on a site", "searched": {"PET-MAD": {"starts": 5, "forms": 1}, "r²SCAN": {"forms": 1}}, "forms": [{"form": "A", "Ti": {"neighbours_A": {"Al": [2.8, 2.8, 2.8, 2.8, 2.8, 2.8, 2.8, 2.8, 2.8, 2.8, 2.81, 2.81]}, "next_atom_beyond_those_A": 4.01, "Voronoi_volume_A3": 15.6, "from_the_nearest_Al_site_A": 0.0}, "over_the_lowest_form_eV": {"r²SCAN": 0.0}}], "lowest_form_over_the_lowest_state_of_Ti_here_eV": {"r²SCAN": 0.0, "PBEsol": 0.0, "RPBE": 0.0}}, {"defect": "Ti in place of Al, with one Al vacancy", "searched": {"PET-MAD": {"starts": 20, "forms": 5, "paths": 15}, "r²SCAN": {"forms": 4, "paths": 1}}, "forms": [{"form": "A", "Ti": {"neighbours_A": {"Al": [2.79, 2.79, 2.8, 2.8, 2.8, 2.8, 2.8, 2.8, 2.82, 2.82, 2.82, 2.82]}, "next_atom_beyond_those_A": 3.99, "Voronoi_volume_A3": 15.6, "from_the_nearest_Al_site_A": 0.03}, "emptiest_Al_site_before_it_was_emptied": {"neighbours_A": {"Al": [2.82, 2.82, 2.82, 2.82, 2.82, 2.82, 2.82, 2.82, 2.82, 2.82, 2.82, 2.82]}, "next_atom_beyond_those_A": 3.99, "Voronoi_volume_A3": 15.9}, "nearest_atom_to_that_site_now_A": 2.77, "Ti_to_that_A": 3.96, "over_the_lowest_form_eV": {"r²SCAN": 0.0}}, {"form": "B", "Ti": {"neighbours_A": {"Al": [2.79, 2.79, 2.79, 2.79, 2.79, 2.8, 2.8, 2.8, 2.8, 2.8, 2.8]}, "next_atom_beyond_those_A": 3.94, "Voronoi_volume_A3": 16.6, "from_the_nearest_Al_site_A": 0.0}, "emptiest_Al_site_before_it_was_emptied": {"neighbours_A": {"Al": [2.82, 2.82, 2.82, 2.82, 2.82, 2.82, 2.82, 2.82, 2.82, 2.82, 2.82, 2.82]}, "next_atom_beyond_those_A": 3.99, "Voronoi_volume_A3": 15.9}, "nearest_atom_to_that_site_now_A": 2.75, "Ti_to_that_A": 2.83, "over_the_lowest_form_eV": {"r²SCAN": 0.34}}], "lowest_form_over_the_lowest_state_of_Ti_here_eV": {"r²SCAN": 0.64, "PBEsol": 0.69, "RPBE": 0.57}, "main_hops": [{"hop": 1, "between_forms": ["B", "B"], "atoms_that_move_A": [["Ti", 2.83]], "Ti_at_the_top": {"neighbours_A": {"Al": [2.62, 2.62, 2.62, 2.62, 3.01, 3.01, 3.01, 3.02]}, "next_atom_beyond_those_A": 3.66, "Voronoi_volume_A3": 19.8}, "top_over_its_two_ends_eV": {"r²SCAN": [1.34, 1.34]}, "top_over_the_lowest_form_eV": {"r²SCAN": 1.68}}], "lowest_route_in_any_direction": {"hops_in_a_repeat": 4, "repeat_A": 2.83, "highest_hop": 1, "migration_barrier_eV": {"r²SCAN": 1.68, "PBEsol": 1.58, "RPBE": 1.48}}}, {"defect": "Ti as an interstitial, or on a site beside an interstitial Al atom", "not_calculated": "The learned potential put this defect's forms, and any routes that it found, over 1 eV above another's."}], "at_the_boundary": [{"defect": "Ti on a site", "searched": {"PET-MAD": {"starts": 21, "forms": 5}, "r²SCAN": {"forms": 2}}, "forms": [{"form": "A", "Ti": {"height_A": 2.85, "neighbours_A": {"Al": [2.73, 2.74, 2.79, 2.79, 2.79, 2.79, 2.82, 2.82, 2.84, 2.84, 2.87, 2.93]}, "next_atom_beyond_those_A": 3.95, "Voronoi_volume_A3": 15.7, "from_the_nearest_Al_site_A": 0.08}, "over_the_lowest_form_eV": {"r²SCAN": 0.0}}], "lowest_form_over_the_lowest_state_of_Ti_here_eV": {"r²SCAN": 0.0, "PBEsol": 0.0, "RPBE": 0.0}}, {"defect": "Ti in place of Al, with one Al vacancy", "searched": {"PET-MAD": {"starts": 115, "forms": 128, "paths": 322}, "r²SCAN": {"forms": 17, "paths": 12, "further_tops_looked_at": 17}}, "forms": [{"form": "A", "Ti": {"height_A": 2.82, "neighbours_A": {"Al": [2.72, 2.72, 2.78, 2.78, 2.78, 2.81, 2.81, 2.84, 2.84, 2.86, 2.87, 2.89]}, "next_atom_beyond_those_A": 4.03, "Voronoi_volume_A3": 15.6, "from_the_nearest_Al_site_A": 0.09}, "emptiest_Al_site_before_it_was_emptied": {"height_A": 1.27, "neighbours_A": {"Al": [2.54, 2.73, 2.73, 2.73, 2.76, 2.78, 2.78, 2.94, 2.99, 2.99]}, "next_atom_beyond_those_A": 3.86, "Voronoi_volume_A3": 16.9}, "nearest_atom_to_that_site_now_A": 2.13, "Ti_to_that_A": 3.85, "over_the_lowest_form_eV": {"r²SCAN": 0.0}}, {"form": "B", "Ti": {"height_A": 1.84, "neighbours_A": {"Al": [2.77, 2.77, 2.78, 2.78, 2.8, 2.83, 2.84, 2.84, 2.87, 2.88, 2.88, 3.03]}, "next_atom_beyond_those_A": 3.79, "Voronoi_volume_A3": 16.2, "from_the_nearest_Al_site_A": 0.27}, "emptiest_Al_site_before_it_was_emptied": {"height_A": 1.27, "neighbours_A": {"Al": [2.54, 2.73, 2.73, 2.73, 2.76, 2.78, 2.78, 2.94, 2.99, 2.99]}, "next_atom_beyond_those_A": 3.86, "Voronoi_volume_A3": 16.9}, "nearest_atom_to_that_site_now_A": 1.95, "Ti_to_that_A": 3.94, "host_atoms_well_off_their_sites": 3, "over_the_lowest_form_eV": {"r²SCAN": 0.67}}, {"form": "C", "Ti": {"height_A": 1.26, "neighbours_A": {"Al": [2.57, 2.7, 2.71, 2.72, 2.75, 2.75, 2.77, 2.84, 2.86, 2.89]}, "next_atom_beyond_those_A": 3.86, "Voronoi_volume_A3": 16.3, "from_the_nearest_Al_site_A": 0.04}, "emptiest_Al_site_before_it_was_emptied": {"height_A": 1.27, "neighbours_A": {"Al": [2.54, 2.73, 2.73, 2.73, 2.76, 2.78, 2.78, 2.94, 2.99, 2.99]}, "next_atom_beyond_those_A": 3.86, "Voronoi_volume_A3": 16.9}, "nearest_atom_to_that_site_now_A": 2.09, "Ti_to_that_A": 4.87, "over_the_lowest_form_eV": {"r²SCAN": 0.88}}, {"form": "D", "Ti": {"height_A": 1.38, "neighbours_A": {"Al": [2.63, 2.63, 2.68, 2.7, 2.7, 2.79, 2.79, 2.82, 2.86, 2.86, 3.14, 3.18]}, "next_atom_beyond_those_A": 4.19, "Voronoi_volume_A3": 15.3, "from_the_nearest_Al_site_A": 1.04}, "emptiest_Al_site_before_it_was_emptied": {"height_A": 1.97, "neighbours_A": {"Al": [2.76, 2.78, 2.78, 2.83, 2.83, 2.86, 2.87, 2.88, 2.88, 2.93, 2.93]}, "next_atom_beyond_those_A": 3.93, "Voronoi_volume_A3": 17.5}, "nearest_atom_to_that_site_now_A": 1.67, "Ti_to_that_A": 1.74, "host_atoms_well_off_their_sites": 4, "over_the_lowest_form_eV": {"r²SCAN": 0.91}}, {"form": "E", "Ti": {"height_A": 1.33, "neighbours_A": {"Al": [2.76, 2.77, 2.78, 2.84, 2.85, 2.86, 2.86, 2.96, 3.04, 3.15, 3.19, 3.26]}, "next_atom_beyond_those_A": 3.55, "Voronoi_volume_A3": 18.1, "from_the_nearest_Al_site_A": 1.06}, "emptiest_Al_site_before_it_was_emptied": {"height_A": 2.91, "neighbours_A": {"Al": [2.73, 2.73, 2.81, 2.82, 2.82, 2.83, 2.83, 2.84, 2.86, 2.86, 2.86, 3.05]}, "next_atom_beyond_those_A": 3.92, "Voronoi_volume_A3": 16.1}, "nearest_atom_to_that_site_now_A": 1.91, "Ti_to_that_A": 4.31, "host_atoms_well_off_their_sites": 2, "over_the_lowest_form_eV": {"r²SCAN": 1.02}}], "lowest_form_over_the_lowest_state_of_Ti_here_eV": {"r²SCAN": 0.31, "PBEsol": 0.33, "RPBE": 0.29}, "main_hops": [{"hop": 1, "between_forms": ["E", "one that isn't listed"], "atoms_that_move_A": [["Al", 1.83], ["Al", 1.07]], "Al_at_the_top": {"height_A": 2.19, "neighbours_A": {"Al": [2.69, 2.71, 2.71, 2.74, 2.78, 2.96, 3.01, 3.07, 3.31, 3.36]}, "next_atom_beyond_those_A": 3.53, "Voronoi_volume_A3": 19.1}, "top_over_the_lowest_form_eV": {"r²SCAN": 1.15}}, {"hop": 2, "between_forms": ["one that isn't listed", "C"], "atoms_that_move_A": [["Al", 2.33], ["Al", 2.01], ["Al", 1.94], ["Al", 1.16]], "Al_at_the_top": {"height_A": 1.38, "neighbours_A": {"Al": [2.61, 2.65, 2.68, 2.73, 2.75, 2.76, 3.02, 3.21, 3.26, 3.36]}, "next_atom_beyond_those_A": 3.79, "Voronoi_volume_A3": 18.4}, "top_over_the_lowest_form_eV": {"r²SCAN": 1.17}}, {"hop": 3, "between_forms": ["C", "E"], "atoms_that_move_A": [["Al", 2.08], ["Al", 1.9], ["Ti", 1.85], ["Al", 1.29]], "Ti_at_the_top": {"height_A": 1.33, "neighbours_A": {"Al": [2.65, 2.66, 2.68, 2.74, 2.74, 2.76, 2.81, 2.93, 3.05, 3.12, 3.3]}, "next_atom_beyond_those_A": 3.78, "Voronoi_volume_A3": 17.1}, "top_over_its_two_ends_eV": {"r²SCAN": [0.34, 0.19]}, "top_over_the_lowest_form_eV": {"r²SCAN": 1.21}}, {"hop": 4, "between_forms": ["D", "one that isn't listed"], "atoms_that_move_A": [["Al", 1.87], ["Al", 1.69], ["Al", 1.15], ["Ti", 1.09], ["Al", 0.99], ["Al", 0.86]], "Ti_at_the_top": {"height_A": 1.48, "neighbours_A": {"Al": [2.6, 2.6, 2.65, 2.71, 2.71, 2.71, 2.73, 2.81, 2.86, 3.13]}, "next_atom_beyond_those_A": 3.62, "Voronoi_volume_A3": 15.6}, "top_over_the_lowest_form_eV": {"r²SCAN": 1.33}}, {"hop": 5, "between_forms": ["B", "D"], "atoms_that_move_A": [["Al", 1.85], ["Ti", 1.47], ["Al", 1.09], ["Al", 1.08], ["Al", 1.01], ["Al", 1.0], ["Al", 0.99], ["Al", 0.97]], "Ti_at_the_top": {"height_A": 1.76, "neighbours_A": {"Al": [2.62, 2.63, 2.79, 2.79, 2.79, 2.81, 2.87, 2.9, 3.08, 3.09, 3.25, 3.25]}, "next_atom_beyond_those_A": 3.77, "Voronoi_volume_A3": 17.1}, "top_over_its_two_ends_eV": {"r²SCAN": [0.72, 0.48]}, "top_over_the_lowest_form_eV": {"r²SCAN": 1.39}}], "lowest_route_along_[001]": {"highest_hop": 3, "migration_barrier_eV": {"r²SCAN": 1.21, "PBEsol": 1.0, "RPBE": 0.95}}, "lowest_route_along_[1-20]": {"hops_in_a_repeat": 10, "repeat_A": {"[001]": 2.0, "[1-20]": 4.47}, "highest_hop": 5, "migration_barrier_eV": {"r²SCAN": 1.39, "PBEsol": 1.1, "RPBE": 1.08}}}, {"defect": "Ti as an interstitial, or on a site beside an interstitial Al atom", "searched": {"PET-MAD": {"starts": 132, "forms": 54, "paths": 950}, "r²SCAN": {"forms": 12, "paths": 8, "further_tops_looked_at": 13}}, "forms": [{"form": "A", "Ti": {"height_A": 2.73, "neighbours_A": {"Al": [2.75, 2.78, 2.78, 2.81, 2.81, 2.86, 2.88, 2.89, 2.89, 2.9, 2.96, 2.98, 3.0]}, "next_atom_beyond_those_A": 4.0, "Voronoi_volume_A3": 16.1, "from_the_nearest_Al_site_A": 0.18}, "Al_atom_farthest_off_a_site": {"height_A": 0.09, "neighbours_A": {"Al": [2.53, 2.59, 2.61, 2.62, 2.64, 2.64, 2.66, 2.9, 2.9, 3.3], "Ti": [3.0]}, "next_atom_beyond_those_A": 3.96, "Voronoi_volume_A3": 14.7, "from_the_nearest_Al_site_A": 2.25}, "Ti_to_that_A": 3.0, "host_atoms_well_off_their_sites": 1, "over_the_lowest_form_eV": {"r²SCAN": 0.0}}, {"form": "B", "Ti": {"height_A": 2.92, "neighbours_A": {"Al": [2.74, 2.74, 2.75, 2.77, 2.79, 2.8, 2.81, 2.81, 2.83, 2.84, 2.85, 2.98]}, "next_atom_beyond_those_A": 3.96, "Voronoi_volume_A3": 15.7, "from_the_nearest_Al_site_A": 0.06}, "Al_atom_farthest_off_a_site": {"height_A": 0.04, "neighbours_A": {"Al": [2.54, 2.55, 2.61, 2.61, 2.61, 2.64, 2.68, 2.88, 2.9, 3.16]}, "next_atom_beyond_those_A": 3.34, "Voronoi_volume_A3": 14.7, "from_the_nearest_Al_site_A": 2.26}, "Ti_to_that_A": 4.62, "host_atoms_well_off_their_sites": 1, "over_the_lowest_form_eV": {"r²SCAN": 0.1}}, {"form": "C", "Ti": {"height_A": 2.24, "neighbours_A": {"Al": [2.57, 2.71, 2.74, 2.74, 2.75, 2.75, 2.76, 2.76, 2.92, 2.92, 3.02, 3.02]}, "next_atom_beyond_those_A": 3.83, "Voronoi_volume_A3": 15.4, "from_the_nearest_Al_site_A": 0.27}, "Al_atom_farthest_off_a_site": {"height_A": 0.03, "neighbours_A": {"Al": [2.53, 2.58, 2.59, 2.6, 2.6, 2.7, 2.83, 2.84, 3.24, 3.26], "Ti": [2.57]}, "next_atom_beyond_those_A": 3.99, "Voronoi_volume_A3": 14.5, "from_the_nearest_Al_site_A": 2.29}, "Ti_to_that_A": 2.57, "host_atoms_well_off_their_sites": 1, "over_the_lowest_form_eV": {"r²SCAN": 0.34}}, {"form": "D", "Ti": {"height_A": 1.31, "neighbours_A": {"Al": [2.61, 2.63, 2.7, 2.74, 2.74, 2.74, 2.75, 2.88, 2.88, 2.9, 3.0]}, "next_atom_beyond_those_A": 3.87, "Voronoi_volume_A3": 15.9, "from_the_nearest_Al_site_A": 0.09}, "Al_atom_farthest_off_a_site": {"height_A": 0.04, "neighbours_A": {"Al": [2.53, 2.54, 2.59, 2.64, 2.65, 2.68, 2.82, 2.85], "Ti": [2.61]}, "next_atom_beyond_those_A": 3.25, "Voronoi_volume_A3": 14.7, "from_the_nearest_Al_site_A": 2.23}, "Ti_to_that_A": 2.61, "host_atoms_well_off_their_sites": 1, "over_the_lowest_form_eV": {"r²SCAN": 0.44}}, {"form": "E", "Ti": {"height_A": 0.18, "neighbours_A": {"Al": [2.6, 2.61, 2.63, 2.69, 2.7, 2.72, 2.74, 2.78, 2.78, 2.9, 2.96, 3.17]}, "next_atom_beyond_those_A": 4.25, "Voronoi_volume_A3": 14.7, "from_the_nearest_Al_site_A": 2.13}, "host_atoms_well_off_their_sites": 4, "over_the_lowest_form_eV": {"r²SCAN": 1.05}}], "lowest_form_over_the_lowest_state_of_Ti_here_eV": {"r²SCAN": 0.27, "PBEsol": 0.21, "RPBE": 0.2}, "main_hops": [{"hop": 1, "between_forms": ["E", "D"], "atoms_that_move_A": [["Al", 2.16], ["Ti", 2.09], ["Al", 1.89], ["Al", 1.6], ["Al", 1.37], ["Al", 0.95]], "Ti_at_the_top": {"height_A": 0.73, "neighbours_A": {"Al": [2.57, 2.61, 2.68, 2.68, 2.81, 2.85, 2.86, 2.96, 2.98, 3.26, 3.32]}, "next_atom_beyond_those_A": 3.78, "Voronoi_volume_A3": 17.0}, "top_over_its_two_ends_eV": {"r²SCAN": [0.2, 0.81]}, "top_over_the_lowest_form_eV": {"r²SCAN": 1.25}}, {"hop": 2, "between_forms": ["C", "D"], "atoms_that_move_A": [["Ti", 2.79], ["Al", 2.56], ["Al", 2.42]], "Ti_at_the_top": {"height_A": 1.67, "neighbours_A": {"Al": [2.61, 2.62, 2.71, 2.81, 2.83, 2.85, 2.9, 2.94, 2.99]}, "next_atom_beyond_those_A": 3.52, "Voronoi_volume_A3": 18.2}, "top_over_its_two_ends_eV": {"r²SCAN": [1.29, 1.19]}, "top_over_the_lowest_form_eV": {"r²SCAN": 1.63}}], "lowest_route_along_[001]": {"highest_hop": 1, "migration_barrier_eV": {"r²SCAN": 1.25, "PBEsol": 1.08, "RPBE": 1.02}}, "lowest_route_along_[1-20]": {"highest_hop": 2, "migration_barrier_eV": {"r²SCAN": 1.63, "PBEsol": 1.46, "RPBE": 1.37}}}], "result": {"in the perfect crystal": {"carried_in_r²SCAN_by": "Ti in place of Al, with one Al vacancy", "activation_energy_eV": {"r²SCAN": 2.32, "PBEsol": 2.26, "RPBE": 2.06}}, "along [001]": {"carried_in_r²SCAN_by": "Ti in place of Al, with one Al vacancy", "activation_energy_eV": {"r²SCAN": 1.52, "PBEsol": 1.3, "RPBE": 1.23}}, "along [1-20]": {"carried_in_r²SCAN_by": "Ti in place of Al, with one Al vacancy", "activation_energy_eV": {"r²SCAN": 1.7, "PBEsol": 1.42, "RPBE": 1.37}}, "segregation_energy_eV_negative_if_bound": {"r²SCAN": -0.19, "PBEsol": -0.12, "RPBE": -0.11}, "easiest_top_over_the_lowest_state_in_the_perfect_crystal_eV": {"r²SCAN": 1.33, "PBEsol": 1.18, "RPBE": 1.12}, "easiest_direction_less_the_perfect_crystal_eV": {"r²SCAN": -0.8, "PBEsol": -0.97, "RPBE": -0.83}, "agreement": "The methods agree on the sign. In r²SCAN, PBEsol and RPBE the activation energy is lower along the boundary. They span 0.17 eV, or 18% of the largest.", "with_the_segregation_energy_counted": {"about": "That difference plus the segregation energy is the change in the activation energy of the flux of Ti, while it's dilute and in equilibrium with the perfect crystal. A strongly bound one soon fills its sites, and then gains less.", "easiest_direction_less_the_perfect_crystal_eV": {"r²SCAN": -0.99, "PBEsol": -1.09, "RPBE": -0.94}, "agreement": "The methods agree on the sign. In r²SCAN, PBEsol and RPBE that flux has a lower activation energy along the boundary. They span 0.15 eV, or 14% of the largest."}, "log10_rates": {"about": "The common logarithm of (kT/h) exp(−E/kT), per second, with that activation energy as E. The prefactor is assumed, and entropies and correlation are left out, so it may be off by a few powers of ten.", "at_100_C": {"easiest direction": {"r²SCAN": -7.6, "PBEsol": -4.7, "RPBE": -3.7, "spread": 3.9}, "perfect crystal": {"r²SCAN": -18.4, "PBEsol": -17.6, "RPBE": -14.9, "spread": 3.5}}, "at_400_C": {"easiest direction": {"r²SCAN": 1.8, "PBEsol": 3.4, "RPBE": 3.9, "spread": 2.1}, "perfect crystal": {"r²SCAN": -4.2, "PBEsol": -3.8, "RPBE": -2.3, "spread": 1.9}}}}, "structures": {"of": "Ti in place of Al, with one Al vacancy, at the boundary, relaxed in r²SCAN", "cell_A": [[9.9866, 4.4662, 0.0], [0.0, 8.9323, 0.0], [0.0, 0.0, 29.5646]], "boundary_at_z_A": 14.78, "symbols": "Al Al Al Al Al Al Al Al Al Al Al Al Al Al Al Al Al Al Al Al Al Al Al Al Al Al Al Al Al Al Al Al Al Al Al Al Al Al Al Al Al Al Al Al Al Al Al Al Al Al Al Al Al Al Al Al Al Al Al Al Al Al Al Al Al Al Al Al Al Al Al Al Al Al Al Al Al Al Al Al Al Al Al Al Al Al Al Al Al Al Al Al Al Al Al Al Al Al Al Al Al Al Al Al Al Al Al Al Al Al Al Al Al Al Al Al Al Al Al Al Al Al Al Al Al Al Al Al Al Al Al Al Al Al Al Al Al Al Al Al Al Al Al Al Al Al Al Al Al Al Al Al Al Al Al Al Al Al Ti", "lowest_form_A": [[2.0, 0.94, 0.0], [2.0, 3.58, 1.27], [0.0, 1.78, 1.97], [0.0, 1.78, 27.6], [2.0, 3.58, 28.3], [4.0, 5.4, 0.0], [4.0, 8.05, 1.27], [2.0, 6.25, 1.97], [2.0, 6.25, 27.6], [4.0, 8.05, 28.3], [7.99, 5.4, 0.0], [7.99, 8.05, 1.27], [5.99, 6.25, 1.97], [5.99, 6.25, 27.6], [7.99, 8.05, 28.3], [5.99, 9.87, 0.0], [5.99, 12.52, 1.27], [4.0, 10.72, 1.97], [4.0, 10.72, 27.6], [5.99, 12.52, 28.3], [9.99, 9.87, 0.0], [9.99, 12.52, 1.27], [7.99, 10.72, 1.97], [7.99, 10.72, 27.6], [9.99, 12.52, 28.3], [2.0, 0.02, 2.92], [2.0, 2.66, 3.85], [-0.0, 0.89, 4.71], [-0.0, 3.57, 5.62], [2.0, 1.77, 6.51], [0.0, -0.01, 7.41], [0.0, 2.66, 8.32], [1.98, 0.89, 9.22], [1.98, 3.56, 10.16], [0.01, 1.78, 11.05], [1.93, 2.63, 12.88], [0.01, 3.69, 14.76], [0.01, 0.94, 15.64], [1.98, 2.7, 16.64], [0.0, 4.48, 17.63], [0.0, 1.81, 18.48], [1.99, 3.59, 19.44], [1.98, 0.92, 20.32], [0.0, 2.7, 21.22], [0.0, 0.02, 22.14], [2.0, 1.8, 23.04], [-0.0, 3.59, 23.94], [-0.0, 0.91, 24.84], [2.0, 2.67, 25.71], [2.0, 0.02, 26.65], [4.0, 4.49, 2.91], [3.99, 7.13, 3.86], [2.0, 5.36, 4.72], [2.0, 8.04, 5.62], [3.99, 6.24, 6.54], [1.99, 4.45, 7.44], [1.98, 7.14, 8.34], [3.99, 5.33, 9.24], [3.95, 8.03, 10.14], [1.96, 6.24, 11.0], [1.9, 8.89, 11.99], [3.99, 7.11, 12.83], [2.04, 5.31, 13.53], [2.05, 7.99, 14.78], [2.03, 5.4, 16.06], [4.0, 7.19, 16.76], [1.96, 8.96, 17.59], [1.99, 6.3, 18.6], [3.98, 8.06, 19.45], [3.99, 5.38, 20.35], [2.0, 7.17, 21.25], [2.0, 4.48, 22.14], [4.0, 6.27, 23.05], [1.99, 8.06, 23.95], [1.99, 5.38, 24.84], [3.99, 7.14, 25.71], [4.0, 4.49, 26.65], [7.99, 4.48, 2.92], [7.99, 7.13, 3.85], [5.98, 5.36, 4.72], [5.99, 8.04, 5.62], [7.99, 6.24, 6.52], [6.0, 4.46, 7.43], [5.98, 7.14, 8.32], [8.02, 5.36, 9.22], [8.02, 8.03, 10.15], [6.01, 6.26, 10.96], [5.96, 8.87, 11.91], [8.06, 7.1, 12.88], [6.06, 5.34, 13.5], [5.99, 8.0, 14.75], [5.95, 5.38, 16.04], [8.02, 7.16, 16.63], [6.01, 8.93, 17.68], [6.0, 6.29, 18.6], [8.01, 8.05, 19.43], [8.01, 5.38, 20.32], [5.99, 7.17, 21.25], [6.0, 4.49, 22.14], [7.99, 6.27, 23.04], [5.99, 8.06, 23.95], [5.99, 5.37, 24.85], [7.99, 7.14, 25.71], [7.99, 4.49, 26.65], [5.99, 8.95, 2.91], [5.99, 11.6, 3.86], [4.0, 9.83, 4.72], [4.0, 12.51, 5.62], [6.0, 10.7, 6.54], [3.99, 8.92, 7.43], [4.01, 11.6, 8.32], [6.0, 9.8, 9.25], [6.05, 12.5, 10.14], [3.99, 10.73, 10.96], [4.03, 13.34, 11.92], [6.0, 11.57, 12.83], [3.93, 9.8, 13.51], [4.0, 12.46, 14.75], [4.03, 9.85, 16.04], [5.99, 11.66, 16.76], [3.98, 13.39, 17.67], [3.99, 10.76, 18.6], [6.01, 12.53, 19.45], [6.0, 9.84, 20.35], [4.0, 11.64, 21.25], [3.99, 8.96, 22.15], [5.99, 10.73, 23.05], [3.99, 12.52, 23.95], [3.99, 9.84, 24.85], [6.0, 11.6, 25.71], [5.99, 8.95, 26.65], [9.99, 8.95, 2.92], [9.99, 11.6, 3.85], [7.99, 9.83, 4.72], [7.99, 12.5, 5.63], [9.99, 10.71, 6.52], [8.0, 8.91, 7.44], [8.01, 11.6, 8.34], [9.99, 9.79, 9.24], [9.99, 12.51, 10.14], [8.04, 10.7, 11.0], [8.1, 13.36, 11.98], [9.99, 11.58, 12.94], [7.96, 9.78, 13.52], [7.95, 12.45, 14.77], [7.96, 9.86, 16.06], [9.99, 11.67, 16.65], [8.03, 13.43, 17.58], [8.01, 10.77, 18.6], [9.99, 12.54, 19.42], [9.99, 9.84, 20.34], [7.99, 11.64, 21.25], [7.99, 8.95, 22.14], [9.99, 10.73, 23.04], [7.99, 12.53, 23.95], [7.99, 9.84, 24.84], [9.99, 11.61, 25.71], [9.99, 8.95, 26.65], [0.01, 4.41, 11.96]], "top_of_the_easiest_route_A": [[2.0, 0.94, 0.0], [2.0, 3.58, 1.27], [0.0, 1.78, 1.97], [0.0, 1.78, 27.6], [2.0, 3.58, 28.3], [4.0, 5.4, 0.0], [4.0, 8.05, 1.27], [2.0, 6.25, 1.97], [2.0, 6.25, 27.6], [4.0, 8.05, 28.3], [7.99, 5.4, 0.0], [7.99, 8.05, 1.27], [5.99, 6.25, 1.97], [5.99, 6.25, 27.6], [7.99, 8.05, 28.3], [5.99, 9.87, 0.0], [5.99, 12.52, 1.27], [4.0, 10.72, 1.97], [4.0, 10.72, 27.6], [5.99, 12.52, 28.3], [9.99, 9.87, 0.0], [9.99, 12.52, 1.27], [7.99, 10.72, 1.97], [7.99, 10.72, 27.6], [9.99, 12.52, 28.3], [2.0, 0.01, 2.92], [2.0, 2.65, 3.85], [0.0, 0.87, 4.72], [0.0, 3.54, 5.61], [2.0, 1.74, 6.52], [0.0, -0.07, 7.42], [0.01, 2.62, 8.3], [2.02, 0.79, 9.19], [2.02, 3.48, 10.18], [-0.0, 1.67, 10.86], [-0.08, 4.28, 11.94], [2.01, 4.11, 13.51], [-0.3, 3.78, 14.9], [-0.17, 0.98, 15.9], [1.97, 2.74, 16.24], [0.08, 4.55, 17.57], [0.04, 1.9, 18.51], [2.0, 3.66, 19.4], [1.99, 0.98, 20.31], [0.01, 2.75, 21.24], [0.0, 0.06, 22.14], [1.99, 1.84, 23.04], [-0.0, 3.62, 23.94], [-0.0, 0.93, 24.84], [1.99, 2.69, 25.7], [2.0, 0.03, 26.65], [4.0, 4.47, 2.91], [4.0, 7.12, 3.86], [2.0, 5.34, 4.71], [2.0, 8.01, 5.63], [3.99, 6.21, 6.53], [2.0, 4.4, 7.44], [2.01, 7.06, 8.35], [3.98, 5.3, 9.24], [3.95, 7.93, 10.2], [1.95, 6.1, 11.2], [1.91, 8.79, 11.94], [3.9, 7.09, 13.08], [2.0, 8.48, 14.8], [1.97, 5.64, 15.66], [3.98, 7.26, 16.6], [2.0, 9.07, 17.56], [1.99, 6.37, 18.48], [3.96, 8.13, 19.41], [3.97, 5.44, 20.33], [2.0, 7.22, 21.22], [2.0, 4.52, 22.12], [3.98, 6.3, 23.03], [1.99, 8.09, 23.94], [1.99, 5.4, 24.84], [3.99, 7.16, 25.71], [3.99, 4.5, 26.65], [7.99, 4.48, 2.92], [7.99, 7.12, 3.86], [5.99, 5.34, 4.72], [6.0, 8.01, 5.62], [7.99, 6.21, 6.54], [5.99, 4.42, 7.43], [5.99, 7.09, 8.33], [8.0, 5.27, 9.24], [7.95, 8.0, 10.12], [6.03, 6.21, 10.98], [5.87, 8.81, 12.02], [8.0, 7.05, 12.87], [6.09, 5.28, 13.49], [6.07, 7.98, 14.78], [6.05, 5.48, 16.06], [7.94, 7.27, 16.86], [5.97, 9.0, 17.71], [5.94, 6.34, 18.62], [8.02, 8.12, 19.48], [8.0, 5.43, 20.34], [5.98, 7.22, 21.25], [5.99, 4.53, 22.15], [7.99, 6.3, 23.04], [5.98, 8.09, 23.95], [5.99, 5.4, 24.85], [7.99, 7.16, 25.7], [7.99, 4.5, 26.65], [6.0, 8.94, 2.92], [5.99, 11.58, 3.86], [4.0, 9.8, 4.72], [3.99, 12.48, 5.62], [5.99, 10.67, 6.53], [4.0, 8.87, 7.44], [4.02, 11.57, 8.31], [5.99, 9.75, 9.25], [6.05, 12.46, 10.15], [4.02, 10.64, 10.92], [4.08, 13.36, 11.89], [5.94, 11.53, 12.82], [3.3, 10.61, 13.49], [4.3, 12.7, 14.91], [4.2, 9.92, 15.86], [6.02, 11.73, 16.85], [3.91, 13.49, 17.58], [3.94, 10.84, 18.51], [5.96, 12.59, 19.48], [5.97, 9.9, 20.34], [3.98, 11.68, 21.23], [3.98, 8.99, 22.13], [5.98, 10.77, 23.05], [3.99, 12.56, 23.94], [3.98, 9.86, 24.85], [5.99, 11.62, 25.71], [5.99, 8.96, 26.65], [9.99, 8.94, 2.91], [9.99, 11.58, 3.85], [7.99, 9.81, 4.71], [7.99, 12.48, 5.62], [10.0, 10.67, 6.52], [8.0, 8.88, 7.43], [7.99, 11.55, 8.31], [10.01, 9.73, 9.25], [10.01, 12.36, 10.1], [8.02, 10.7, 10.98], [8.37, 13.27, 12.17], [10.24, 11.34, 13.36], [7.9, 9.84, 13.5], [7.95, 12.47, 14.82], [7.9, 9.93, 16.07], [9.98, 11.72, 16.66], [8.0, 13.47, 17.7], [8.02, 10.8, 18.62], [10.01, 12.59, 19.43], [10.01, 9.9, 20.33], [7.99, 11.69, 21.25], [7.99, 9.0, 22.15], [9.99, 10.77, 23.03], [7.99, 12.56, 23.94], [7.99, 9.86, 24.84], [9.99, 11.63, 25.71], [9.99, 8.96, 26.65], [0.55, 1.7, 13.45]]}, "notes_on_the_results": {"doubts": ["For Ti in place of Al, with one Al vacancy, at the boundary: its highest hop along [001] moves 4 atoms at once, by 7.1 Å in all, in a cell only 8.9 Å wide, so its barrier may depend on that width.", "For Ti in place of Al, with one Al vacancy, at the boundary: its highest hop along [1-20] moves 8 atoms at once, by 9.5 Å in all, in a cell only 8.9 Å wide, so its barrier may depend on that width.", "For Ti as an interstitial, or on a site beside an interstitial Al atom, at the boundary: at its highest point along [001] the two sides have sheared by 0.4 Å, which one defect couldn't do to a wide boundary, so that barrier may depend on the cell's width.", "For Ti as an interstitial, or on a site beside an interstitial Al atom, at the boundary: its highest hop along [001] moves 6 atoms at once, by 10.1 Å in all, in a cell only 8.9 Å wide, so its barrier may depend on that width.", "For Ti as an interstitial, or on a site beside an interstitial Al atom, at the boundary: its highest hop along [1-20] moves 3 atoms at once, by 7.8 Å in all, in a cell only 8.9 Å wide, so its barrier may depend on that width."]}, "run_times": ["search for forms and paths on the learned potential PET-MAD, 26 runs (107 to 161 atoms): 3 to 4,592 s each on 8 vCPUs (AMD EPYC, Intel Xeon).", "search for forms and paths on the learned potential PET-MAD, 2 runs (159 to 161 atoms): 3,842 to 9,179 s each on 16 vCPUs (AMD EPYC).", "r²SCAN relaxations of forms, paths and saddles in the DFT code, 57 runs (107 to 161 atoms): 82 to 2,157 s each on 8 vCPUs (AMD EPYC, Intel Xeon).", "r²SCAN single point, with a search for lower electronic states, in the DFT code, 18 runs (107 to 256 atoms): 18 to 33 s each on one H100.", "PBEsol stresses of the perfect crystal, for its lattice, in the DFT code (1 atoms): 4 s on 16 vCPUs (AMD EPYC).", "PBEsol single point, with a search for lower electronic states, in the DFT code, 13 runs (107 to 161 atoms): 10 to 22 s each on one H100.", "RPBE stresses of the perfect crystal, for its lattice, in the DFT code (1 atoms): 4 s on 16 vCPUs (AMD EPYC).", "RPBE single point, with a search for lower electronic states, in the DFT code, 13 runs (107 to 161 atoms): 11 to 39 s each on one H100.", "r²SCAN single point, with a search for lower electronic states, in the DFT code, 8 runs (160 to 161 atoms): 169 to 506 s each on 16 vCPUs (AMD EPYC, Intel Xeon).", "PBEsol single point, with a search for lower electronic states, in the DFT code (108 atoms): 85 s on 16 vCPUs (Intel Xeon).", "RPBE single point, with a search for lower electronic states, in the DFT code (108 atoms): 46 s on 16 vCPUs (AMD EPYC).", "r²SCAN single point, with a search for lower electronic states, in the DFT code (108 atoms): 119 s on 8 vCPUs (AMD EPYC).", "r²SCAN relaxation, 2 runs (108 to 256 atoms): 21 to 147 s each on 8 vCPUs (AMD EPYC, Intel Xeon)."]}